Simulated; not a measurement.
{"material": "Pm-3m Ni₃Si(100) on C2/c Y₂SiO₅(20-1)", "family": "metals on semiconductors and insulators", "design": {"substrate": "Y2SiO5", "film": "Ni3Si", "fit": 1}, "method": "One abrupt interface between two stoichiometric slabs in vacuum, at 0 K, with the film strained to the substrate. Indices are on the axes of each space group's standard setting. Each crystal was relaxed beforehand in r²SCAN+rVV10 in VASP. The learned potential PET-MAD ranked its faces and endings, and with D3 chose the arrangement, and but for magnetic metals and some other magnets set the film's thinning and inner displacements and each slab's far face, which DFT holds as they are. r²SCAN+rVV10 in our DFT code (PAW, 480 eV, dipole correction) relaxed up to 6 Å on each side of the interface, and the same atoms of each slab alone, for up to three pairs of endings. The values are those of the pair with the highest work of separation less the cost of its two cuts, which is the potential's less what the bare slabs gain in DFT. Band edges are those of the unstrained bulk crystals in HSE06, plus any spin–orbit shift from r²SCAN in VASP, lined up by the atoms' potentials in each slab's middle, and followed to the interface along any field there.", "check_against_measurements": {"summary": "The barriers were compared with published measurements on 249 pairs, whatever face was measured and with a pair's two barriers related by its measured gap, and were 0.45 eV off for electrons and 0.53 for holes (root mean square), with the largest misses on wide gaps. Their differences between two substrates under one metal beat predicting none, though for electrons only narrowly without the gaps of over 5 eV, but those between two metals on one substrate didn't: they were 0.44 eV off against 0.38, though 70% of those measured at 0.2 eV or more had the right sign. The works were compared with those of 62 pairs, mostly from liquid drops on ceramics or glass and then raised by 28% (the median by which the solid metals' calculated surface energies exceed their liquids' measured surface tensions), and were 0.76 J/m² too high on average, most of all on nitrides, SiC and diamond, and their differences were worse than predicting none (1.04 against 0.54 J/m²). The dipole is unchecked. Where two metals' barriers were calculated to differ by 0.65 eV or more, the measured difference was typically a third of that, so a ranking of metals is the calculation's, and may not hold in real contacts. The 25 electron barriers that were calculated at 0.6 eV or less, with 1.5 eV or more for holes, were 0.5 eV too low on average. About a fifth of the library was added after this comparison: most of its magnets, ordered alloys and semimetals, every crystal of over 24 atoms, and those with Pr, Nd or a noble gas. Eleven electron barriers with those metals, seven of them Cr's, were then 0.77 eV off, or 0.43 without Cr on BN, which was 2.2 eV too low. Three more were stopped unfinished.", "properties": {"electron barrier": {"bar": "missed, with an error in a change of substrate of 0.63 eV, against a bar of 0.40 and 1.31 for predicting no change", "least_change_taken_as_resolved": "0.65 eV"}, "hole barrier": {"bar": "missed, with an error in a change of substrate of 0.80 eV, against a bar of 0.40 and 1.71 for predicting no change", "least_change_taken_as_resolved": "0.8 eV"}}, "failed": {"a barrier's change between two metals on one substrate": "an error of 0.44 eV, against a bar of 0.40 and 0.38 for predicting no change", "work of separation": "an error in a change of 1.04 J/m², against a bar of 0.45 and 0.54 for predicting no change"}}, "known_limit": "Against measurements of liquid metals on crystals with a gap, this method's works of separation did worse than predicting no change. They are those of ideal, clean faces, and can be many times the measured ones, above all on diamond, SiC and nitrides. Our DFT code often warns that a k-mesh, which is shifted off Γ, lacks the crystal's symmetry. For 107 bulk crystals with that warning, the HSE06 gaps were within 0.1 eV of VASP's. Its effect on the slabs is untested.", "warnings": ["Only those faces of Y₂SiO₅ that have small cells were tried, so it may have one of lower energy.", "Nothing tests how far the two crystals would react in time, or whether this interface could be grown. Other faces, endings or oxygen contents can give very different values."], "substrate": {"formula": "Y2SiO5", "space_group": "C2/c", "lattice_lengths_A": [14.412, 6.704, 10.377], "face": "(20-1)", "cells_in_the_ending": 1, "outer_planes_before_relaxing": "O, YO at 1.0 Å, YSiO₂ at 1.5 Å, O at 1.6 Å", "on_the_relaxed_bare_face": "each element's outermost atom lies at a depth of 0.0 Å for O, 0.9 Å for Y and 1.1 Å for Si", "hse06_gap_eV": 6.56, "r2scan_rvv10_gap_without_spin_orbit_coupling_eV": 5.42, "spin_orbit_coupling_included": true, "bare_ionisation_energy_eV": 7.45, "bare_electron_affinity_eV": 0.89}, "film": {"formula": "Ni3Si", "space_group": "Pm-3m", "lattice_lengths_A": [3.458, 3.458, 3.458], "face": "(100)", "cells_in_the_ending": 1, "outer_planes_before_relaxing": "Ni₂, NiSi at 1.7 Å", "on_the_relaxed_bare_face": "each element's outermost atom lies at a depth of 0.0 Å for Ni and 1.6 Å for Si", "note": "The lattice lengths are the unstrained crystal's, and the bare levels the strained film's.", "bare_work_function_eV": 4.99}, "fit": "10 cells of Ni₃Si(100) on 2 of Y₂SiO₅(20-1), with [010] along [010], in 119.8 Å² and 352 atoms; the film is strained by +3.4% and −3.1% in the plane and +0.3% along its normal", "values": {"electron_barrier_eV": 2.74, "hole_barrier_eV": 3.82, "work_of_separation_J_per_m2": 1.49, "shortest_distance_across_A": 1.9, "interface_dipole_eV": 1.36}, "standard_errors": {}, "definitions": {"electron_barrier_eV": "The substrate's conduction edge less the Fermi level.", "hole_barrier_eV": "The Fermi level less the substrate's valence edge.", "work_of_separation_J_per_m2": "The energy to part the interface into two relaxed slabs, with the film still strained.", "shortest_distance_across_A": "The shortest distance between an atom of the substrate and one of the film.", "interface_dipole_eV": "How far joining raises the film's levels against the substrate's, from where a common vacuum level puts them."}, "search": ["the learned potential PET-MAD, with D3's dispersion, relaxed 32 placings of 2 pairs of endings, and has a work of separation of 1.47 J/m² for this one", "Y₂SiO₅ ends, before relaxing and in one cell of its face, in O, YO at 1.0 Å, YSiO₂ at 1.5 Å, O at 1.6 Å", "Ni₃Si ends, before relaxing and in one cell of its face, in Ni₂, NiSi at 1.7 Å"], "other_endings": ["in the same DFT with Ni₃Si ending in NiSi, Ni₂ at 1.7 Å, which ranks 0.31 J/m² behind: electron barrier 2.48 eV, hole barrier 4.08 eV, dipole +1.30 eV and work of separation 1.18 J/m², with a bare work function of 4.67 eV for Ni₃Si and Si–O nearest across (its joined cell's furthest atom, of O, moved 0.68 Å)"], "bonding": "shortest distance across 1.90 Å (Ni–O, the film's atom first); contacts within 1.17 times their covalent radii and 0.7 Å of both atoms' shortest: Ni–O 6.7 per nm² at 1.90–2.13 Å, Ni–Y 9.2 per nm² at 2.74–3.59 Å", "structure": {"cell_A": [[6.704, 0.0, 0.0], [0.0, 17.875, 0.0], [0.0, 0.0, 48.0]], "symbols": "O O Y O Si Y O O O O Y Si O Y O O O O Y O Si Y O O O O Y Si O Y O O O O Y O Si Y O O O O Y Si O Y O O O O Y O Si Y O O O O Y Si O Y O O O O Y O Si Y O O O O Y Si O Y O O O O Y O Si Y O O O O Y Si O Y O O O O Y O Si Y O O O O Y Si O Y O O O O Y O Si Y O O O O Y Si O Y O O O O Y O Si Y O O O O Y Si O Y O O O O Y O Si Y O O O O Y Si O Y O O O O Y O Si Y O O O O Y Si O Y O O O O Y O Si Y O O O O Y Si O Y O O Ni Si Ni Ni Ni Si Ni Ni Ni Si Ni Ni Ni Si Ni Ni Ni Si Ni Ni Ni Si Ni Ni Ni Si Ni Ni Ni Si Ni Ni Ni Si Ni Ni Ni Si Ni Ni Ni Si Ni Ni Ni Si Ni Ni Ni Si Ni Ni Ni Si Ni Ni Ni Si Ni Ni Ni Si Ni Ni Ni Si Ni Ni Ni Si Ni Ni Ni Si Ni Ni Ni Si Ni Ni Ni Si Ni Ni Ni Si Ni Ni Ni Si Ni Ni Ni Si Ni Ni Ni Si Ni Ni Ni Si Ni Ni Ni Si Ni Ni Ni Si Ni Ni Ni Si Ni Ni Ni Si Ni Ni Ni Si Ni Ni Ni Si Ni Ni Ni Si Ni Ni Ni Si Ni Ni Ni Si Ni Ni Ni Si Ni Ni Ni Si Ni Ni Ni Si Ni Ni Ni Si Ni Ni Ni Si Ni Ni", "substrate_atoms": 192, "positions_from_the_learned_potential_A": [[3.13, 0.92, 6.88], [0.35, 5.81, 7.43], [4.96, 5.24, 7.82], [4.93, 7.51, 7.84], [2.76, 1.95, 8.03], [0.36, 7.99, 8.01], [2.53, 8.72, 8.25], [3.58, 3.39, 7.91], [3.18, 6.13, 8.85], [3.43, 1.19, 9.36], [5.62, 1.94, 8.9], [3.66, 7.71, 8.83], [1.22, 2.35, 8.5], [1.45, 4.76, 8.99], [5.94, 4.15, 9.37], [0.81, 6.86, 9.98], [4.19, 8.21, 10.27], [6.09, 1.83, 10.93], [1.71, 1.26, 11.08], [1.45, 3.86, 11.26], [0.59, 7.22, 11.54], [5.89, 4.04, 11.6], [3.84, 4.97, 11.7], [6.63, 8.68, 11.81], [3.36, 2.42, 12.16], [6.27, 6.15, 12.19], [4.2, 7.12, 12.28], [2.74, 3.92, 12.29], [1.94, 7.29, 12.49], [5.06, 0.92, 12.68], [0.65, 0.38, 12.89], [5.72, 2.97, 13.55], [2.37, 4.36, 13.8], [4.0, 6.96, 14.47], [1.71, 6.41, 14.67], [5.29, 0.04, 14.87], [6.09, 3.41, 15.06], [0.85, 0.22, 15.08], [2.91, 1.18, 15.16], [0.01, 4.91, 15.19], [6.7, 7.56, 15.7], [0.44, 2.36, 15.73], [2.5, 3.32, 15.82], [3.96, 0.13, 15.83], [4.77, 3.5, 16.03], [4.99, 6.06, 16.22], [2.7, 5.52, 16.43], [4.33, 8.11, 17.09], [4.33, 0.57, 17.34], [2.7, 3.16, 18.0], [4.99, 2.62, 18.21], [4.77, 5.18, 18.4], [3.96, 8.55, 18.6], [2.5, 5.36, 18.61], [0.44, 6.33, 18.7], [6.7, 1.12, 18.73], [0.01, 3.77, 19.24], [2.91, 7.5, 19.27], [0.85, 8.47, 19.36], [6.09, 5.27, 19.37], [5.29, 8.64, 19.57], [1.71, 2.27, 19.76], [4.0, 1.73, 19.97], [2.37, 4.32, 20.63], [5.72, 5.71, 20.88], [0.65, 8.31, 21.54], [5.06, 7.76, 21.75], [1.94, 1.39, 21.94], [2.76, 4.76, 22.13], [4.2, 1.58, 22.14], [6.28, 2.51, 22.29], [3.38, 6.25, 22.27], [3.31, 8.93, 22.68], [3.8, 3.71, 22.82], [5.88, 4.66, 22.87], [0.63, 1.46, 22.95], [1.43, 4.85, 23.09], [1.66, 7.41, 23.26], [6.06, 6.86, 23.52], [4.31, 0.51, 24.12], [1.01, 1.91, 24.46], [6.12, 4.53, 25.07], [1.7, 4.0, 25.27], [1.43, 6.47, 25.47], [4.0, 0.96, 25.64], [5.82, 6.68, 25.66], [3.78, 7.75, 25.53], [3.29, 2.44, 25.79], [3.59, 5.26, 26.18], [6.31, 8.77, 26.28], [0.92, 0.96, 26.55], [2.82, 6.69, 26.29], [5.39, 1.21, 26.44], [5.1, 3.5, 26.71], [0.68, 3.2, 27.05], [2.5, 7.26, 27.78], [6.48, 9.86, 6.88], [3.7, 14.74, 7.43], [1.61, 14.17, 7.82], [1.58, 16.45, 7.84], [6.11, 10.89, 8.03], [3.71, 16.93, 8.01], [5.88, 17.66, 8.25], [0.23, 12.32, 7.91], [6.53, 15.07, 8.85], [0.08, 10.12, 9.36], [2.27, 10.87, 8.9], [0.31, 16.64, 8.83], [4.58, 11.28, 8.5], [4.8, 13.7, 8.99], [2.59, 13.08, 9.37], [4.16, 15.8, 9.98], [0.84, 17.15, 10.27], [2.74, 10.77, 10.93], [5.07, 10.2, 11.08], [4.8, 12.8, 11.26], [3.94, 16.16, 11.54], [2.54, 12.97, 11.6], [0.49, 13.9, 11.7], [3.28, 17.62, 11.81], [0.01, 11.36, 12.16], [2.91, 15.09, 12.19], [0.85, 16.05, 12.28], [6.09, 12.86, 12.29], [5.29, 16.23, 12.49], [1.71, 9.86, 12.68], [4.0, 9.31, 12.89], [2.37, 11.91, 13.55], [5.72, 13.3, 13.8], [0.65, 15.89, 14.47], [5.06, 15.35, 14.67], [1.94, 8.98, 14.87], [2.74, 12.34, 15.06], [4.2, 9.15, 15.08], [6.27, 10.12, 15.16], [3.36, 13.85, 15.19], [3.34, 16.5, 15.7], [3.79, 11.29, 15.73], [5.86, 12.26, 15.82], [0.61, 9.07, 15.83], [1.41, 12.44, 16.03], [1.64, 15.0, 16.22], [6.06, 14.46, 16.43], [0.98, 17.05, 17.09], [0.98, 9.51, 17.34], [6.06, 12.1, 18.0], [1.64, 11.56, 18.21], [1.41, 14.12, 18.4], [0.61, 17.49, 18.6], [5.86, 14.3, 18.61], [3.79, 15.26, 18.7], [3.34, 10.05, 18.73], [3.36, 12.71, 19.24], [6.27, 16.44, 19.27], [4.2, 17.4, 19.36], [2.74, 14.21, 19.37], [1.94, 17.58, 19.57], [5.06, 11.21, 19.76], [0.65, 10.66, 19.97], [5.72, 13.26, 20.63], [2.37, 14.65, 20.88], [4.0, 17.24, 21.54], [1.71, 16.7, 21.75], [5.29, 10.33, 21.94], [6.09, 13.7, 22.13], [0.85, 10.5, 22.15], [2.91, 11.49, 22.28], [0.03, 15.19, 22.28], [0.02, 17.83, 22.82], [0.41, 12.64, 22.85], [2.49, 13.63, 22.92], [3.96, 10.41, 22.89], [4.75, 13.8, 23.08], [4.99, 16.36, 23.27], [2.68, 15.82, 23.58], [1.03, 9.42, 24.15], [4.35, 10.79, 24.41], [2.86, 13.46, 25.11], [5.1, 12.84, 25.2], [4.85, 15.45, 25.44], [0.68, 9.83, 25.67], [2.54, 15.63, 25.74], [0.49, 16.67, 25.97], [0.01, 11.32, 25.76], [0.29, 14.07, 25.96], [2.97, 17.77, 26.29], [4.27, 9.79, 26.43], [6.21, 15.45, 26.33], [2.04, 10.02, 26.56], [1.81, 12.36, 26.69], [4.08, 11.94, 26.97], [5.78, 15.33, 27.91], [2.43, 4.22, 41.12], [0.76, 6.01, 40.98], [0.76, 4.22, 39.38], [2.43, 6.01, 39.35], [2.43, 4.22, 37.63], [0.76, 6.01, 37.62], [0.76, 4.22, 35.91], [2.43, 6.01, 35.91], [2.43, 4.22, 34.17], [0.76, 6.01, 34.17], [0.76, 4.23, 32.54], [2.44, 6.02, 32.43], [2.26, 4.23, 30.72], [0.73, 6.04, 30.67], [0.73, 3.99, 28.76], [2.38, 5.89, 29.11], [2.43, 0.64, 41.12], [0.76, 2.43, 40.98], [0.76, 0.64, 39.38], [2.43, 2.43, 39.35], [2.43, 0.64, 37.63], [0.76, 2.43, 37.62], [0.76, 0.64, 35.91], [2.43, 2.43, 35.91], [2.43, 0.64, 34.17], [0.76, 2.43, 34.17], [0.76, 0.64, 32.42], [2.43, 2.44, 32.47], [2.54, 0.63, 30.77], [0.8, 2.44, 30.74], [0.77, 0.68, 29.28], [2.51, 2.41, 29.11], [2.43, 14.94, 41.12], [0.76, 16.73, 40.98], [0.76, 14.94, 39.38], [2.43, 16.73, 39.35], [2.43, 14.94, 37.63], [0.76, 16.73, 37.62], [0.76, 14.94, 35.91], [2.43, 16.73, 35.91], [2.43, 14.94, 34.17], [0.76, 16.73, 34.17], [0.77, 14.94, 32.46], [2.44, 16.74, 32.47], [2.44, 15.0, 30.7], [0.78, 16.71, 30.75], [0.78, 14.97, 28.99], [2.38, 16.78, 29.06], [2.43, 11.37, 41.12], [0.76, 13.16, 40.98], [0.76, 11.37, 39.38], [2.43, 13.16, 39.35], [2.43, 11.37, 37.63], [0.76, 13.16, 37.62], [0.76, 11.37, 35.91], [2.43, 13.16, 35.91], [2.43, 11.37, 34.17], [0.76, 13.16, 34.17], [0.75, 11.36, 32.35], [2.44, 13.15, 32.42], [2.61, 11.34, 30.72], [0.73, 13.17, 30.77], [0.74, 11.36, 29.27], [2.36, 13.2, 29.21], [2.43, 7.79, 41.12], [0.76, 9.58, 40.98], [0.76, 7.79, 39.38], [2.43, 9.58, 39.35], [2.43, 7.79, 37.63], [0.76, 9.58, 37.62], [0.76, 7.79, 35.91], [2.43, 9.58, 35.91], [2.43, 7.79, 34.17], [0.76, 9.58, 34.17], [0.74, 7.79, 32.43], [2.42, 9.58, 32.46], [2.42, 7.82, 30.71], [0.77, 9.53, 30.66], [0.74, 7.77, 28.95], [2.45, 9.66, 28.98], [5.79, 4.22, 41.12], [4.11, 6.01, 40.98], [4.11, 4.22, 39.38], [5.78, 6.01, 39.35], [5.78, 4.22, 37.63], [4.11, 6.01, 37.62], [4.11, 4.22, 35.91], [5.78, 6.01, 35.91], [5.78, 4.22, 34.17], [4.11, 6.01, 34.17], [4.11, 4.22, 32.36], [5.78, 6.01, 32.44], [5.97, 4.24, 30.73], [4.12, 6.03, 30.69], [4.13, 4.2, 29.27], [5.81, 5.93, 29.0], [5.79, 0.64, 41.12], [4.11, 2.43, 40.98], [4.11, 0.64, 39.38], [5.78, 2.43, 39.35], [5.78, 0.64, 37.63], [4.11, 2.43, 37.62], [4.11, 0.64, 35.91], [5.78, 2.43, 35.91], [5.78, 0.64, 34.17], [4.11, 2.43, 34.17], [4.11, 0.65, 32.53], [5.79, 2.43, 32.45], [5.69, 0.56, 30.79], [4.08, 2.42, 30.77], [4.11, 0.62, 29.0], [5.73, 2.36, 29.26], [5.79, 14.94, 41.12], [4.11, 16.73, 40.98], [4.11, 14.94, 39.38], [5.78, 16.73, 39.35], [5.78, 14.94, 37.63], [4.11, 16.73, 37.62], [4.11, 14.94, 35.91], [5.78, 16.73, 35.91], [5.78, 14.94, 34.17], [4.11, 16.73, 34.17], [4.1, 14.94, 32.45], [5.78, 16.72, 32.48], [5.79, 14.95, 30.77], [4.09, 16.71, 30.66], [4.08, 14.97, 28.98], [5.83, 16.8, 29.13], [5.79, 11.37, 41.12], [4.11, 13.16, 40.98], [4.11, 11.37, 39.38], [5.78, 13.16, 39.35], [5.78, 11.37, 37.63], [4.11, 13.16, 37.62], [4.11, 11.37, 35.91], [5.78, 13.16, 35.91], [5.78, 11.37, 34.17], [4.11, 13.16, 34.17], [4.11, 11.36, 32.53], [5.77, 13.15, 32.47], [5.6, 11.37, 30.72], [4.14, 13.21, 30.67], [4.14, 11.55, 28.8], [5.88, 13.16, 29.11], [5.79, 7.79, 41.12], [4.11, 9.58, 40.98], [4.11, 7.79, 39.38], [5.78, 9.58, 39.35], [5.78, 7.79, 37.63], [4.11, 9.58, 37.62], [4.11, 7.79, 35.91], [5.78, 9.58, 35.91], [5.78, 7.79, 34.17], [4.11, 9.58, 34.17], [4.12, 7.8, 32.42], [5.79, 9.58, 32.42], [5.77, 7.77, 30.64], [4.08, 9.54, 30.63], [4.1, 7.72, 28.93], [5.73, 9.6, 29.09]], "relaxed_positions_A": [[3.13, 0.92, 6.88], [0.35, 5.81, 7.43], [4.96, 5.24, 7.82], [4.93, 7.51, 7.84], [2.76, 1.95, 8.03], [0.36, 7.99, 8.01], [2.53, 8.72, 8.25], [3.58, 3.39, 7.91], [3.18, 6.13, 8.85], [3.43, 1.19, 9.36], [5.62, 1.94, 8.9], [3.66, 7.71, 8.83], [1.22, 2.35, 8.5], [1.45, 4.76, 8.99], [5.94, 4.15, 9.37], [0.81, 6.86, 9.98], [4.19, 8.21, 10.27], [6.09, 1.83, 10.93], [1.71, 1.26, 11.08], [1.45, 3.86, 11.26], [0.59, 7.22, 11.54], [5.89, 4.04, 11.6], [3.84, 4.97, 11.7], [6.63, 8.68, 11.81], [3.36, 2.42, 12.16], [6.27, 6.15, 12.19], [4.2, 7.12, 12.28], [2.74, 3.92, 12.29], [1.94, 7.29, 12.49], [5.06, 0.92, 12.68], [0.65, 0.38, 12.89], [5.72, 2.97, 13.55], [2.37, 4.36, 13.8], [4.0, 6.96, 14.47], [1.71, 6.41, 14.67], [5.29, 0.04, 14.87], [6.09, 3.41, 15.06], [0.85, 0.22, 15.08], [2.91, 1.18, 15.16], [0.01, 4.91, 15.19], [6.7, 7.56, 15.7], [0.44, 2.36, 15.73], [2.5, 3.32, 15.82], [3.96, 0.13, 15.83], [4.77, 3.5, 16.03], [4.99, 6.06, 16.22], [2.7, 5.52, 16.43], [4.33, 8.11, 17.09], [4.33, 0.57, 17.34], [2.7, 3.16, 18.0], [4.99, 2.62, 18.21], [4.77, 5.18, 18.4], [3.96, 8.55, 18.6], [2.5, 5.36, 18.61], [0.44, 6.33, 18.7], [6.7, 1.12, 18.73], [0.01, 3.77, 19.24], [2.91, 7.5, 19.27], [0.85, 8.47, 19.36], [6.09, 5.27, 19.37], [5.29, 8.64, 19.57], [1.71, 2.27, 19.76], [4.0, 1.73, 19.97], [2.37, 4.32, 20.63], [5.72, 5.71, 20.88], [0.65, 8.31, 21.54], [5.06, 7.76, 21.75], [1.94, 1.39, 21.94], [2.76, 4.76, 22.13], [4.2, 1.58, 22.15], [6.28, 2.51, 22.26], [3.37, 6.26, 22.26], [3.31, 8.93, 22.67], [3.82, 3.72, 22.8], [5.89, 4.66, 22.88], [0.63, 1.47, 22.95], [1.44, 4.85, 23.1], [1.66, 7.42, 23.28], [6.06, 6.86, 23.51], [4.29, 0.52, 24.1], [0.98, 1.93, 24.46], [6.09, 4.53, 25.07], [1.67, 4.0, 25.29], [1.4, 6.47, 25.48], [3.96, 0.98, 25.61], [5.79, 6.68, 25.64], [3.74, 7.76, 25.5], [3.28, 2.47, 25.75], [3.58, 5.28, 26.19], [6.28, 8.78, 26.23], [0.87, 0.96, 26.57], [2.79, 6.71, 26.3], [5.35, 1.22, 26.42], [5.07, 3.5, 26.72], [0.64, 3.2, 27.05], [2.49, 7.29, 27.8], [6.48, 9.86, 6.88], [3.7, 14.74, 7.43], [1.61, 14.17, 7.82], [1.58, 16.45, 7.84], [6.11, 10.89, 8.03], [3.71, 16.93, 8.01], [5.88, 17.66, 8.25], [0.23, 12.32, 7.91], [6.53, 15.07, 8.85], [0.08, 10.12, 9.36], [2.27, 10.87, 8.9], [0.31, 16.64, 8.83], [4.58, 11.28, 8.5], [4.8, 13.7, 8.99], [2.59, 13.08, 9.37], [4.16, 15.8, 9.98], [0.84, 17.15, 10.27], [2.74, 10.77, 10.93], [5.07, 10.2, 11.08], [4.8, 12.8, 11.26], [3.94, 16.16, 11.54], [2.54, 12.97, 11.6], [0.49, 13.9, 11.7], [3.28, 17.62, 11.81], [0.01, 11.36, 12.16], [2.91, 15.09, 12.19], [0.85, 16.05, 12.28], [6.09, 12.86, 12.29], [5.29, 16.23, 12.49], [1.71, 9.86, 12.68], [4.0, 9.31, 12.89], [2.37, 11.91, 13.55], [5.72, 13.3, 13.8], [0.65, 15.89, 14.47], [5.06, 15.35, 14.67], [1.94, 8.98, 14.87], [2.74, 12.34, 15.06], [4.2, 9.15, 15.08], [6.27, 10.12, 15.16], [3.36, 13.85, 15.19], [3.34, 16.5, 15.7], [3.79, 11.29, 15.73], [5.86, 12.26, 15.82], [0.61, 9.07, 15.83], [1.41, 12.44, 16.03], [1.64, 15.0, 16.22], [6.06, 14.46, 16.43], [0.98, 17.05, 17.09], [0.98, 9.51, 17.34], [6.06, 12.1, 18.0], [1.64, 11.56, 18.21], [1.41, 14.12, 18.4], [0.61, 17.49, 18.6], [5.86, 14.3, 18.61], [3.79, 15.26, 18.7], [3.34, 10.05, 18.73], [3.36, 12.71, 19.24], [6.27, 16.44, 19.27], [4.2, 17.4, 19.36], [2.74, 14.21, 19.37], [1.94, 17.58, 19.57], [5.06, 11.21, 19.76], [0.65, 10.66, 19.97], [5.72, 13.26, 20.63], [2.37, 14.65, 20.88], [4.0, 17.24, 21.54], [1.71, 16.7, 21.75], [5.29, 10.33, 21.94], [6.09, 13.7, 22.14], [0.86, 10.5, 22.15], [2.91, 11.5, 22.25], [0.02, 15.2, 22.27], [0.03, 17.83, 22.83], [0.42, 12.64, 22.82], [2.49, 13.62, 22.92], [3.95, 10.41, 22.89], [4.76, 13.8, 23.09], [4.99, 16.36, 23.29], [2.68, 15.82, 23.56], [1.04, 9.43, 24.13], [4.32, 10.81, 24.4], [2.83, 13.46, 25.11], [5.07, 12.84, 25.22], [4.82, 15.44, 25.48], [0.66, 9.83, 25.65], [2.5, 15.64, 25.72], [0.45, 16.66, 26.01], [-0.0, 11.33, 25.73], [0.27, 14.07, 25.96], [2.92, 17.78, 26.23], [4.25, 9.79, 26.43], [6.18, 15.43, 26.36], [2.01, 10.02, 26.56], [1.79, 12.35, 26.7], [4.03, 11.92, 26.97], [5.78, 15.26, 27.95], [2.43, 4.22, 41.17], [0.76, 6.01, 41.04], [0.76, 4.22, 39.43], [2.43, 6.01, 39.41], [2.43, 4.22, 37.68], [0.76, 6.01, 37.67], [0.76, 4.22, 35.96], [2.43, 6.01, 35.96], [2.43, 4.22, 34.23], [0.76, 6.01, 34.23], [0.76, 4.24, 32.6], [2.45, 6.02, 32.48], [2.24, 4.24, 30.77], [0.75, 6.05, 30.69], [0.72, 4.0, 28.78], [2.44, 5.88, 29.12], [2.43, 0.65, 41.17], [0.76, 2.44, 41.04], [0.76, 0.65, 39.43], [2.43, 2.44, 39.41], [2.43, 0.65, 37.68], [0.76, 2.43, 37.67], [0.76, 0.65, 35.96], [2.43, 2.44, 35.96], [2.43, 0.65, 34.23], [0.76, 2.44, 34.23], [0.76, 0.64, 32.45], [2.43, 2.45, 32.51], [2.56, 0.63, 30.82], [0.79, 2.43, 30.8], [0.77, 0.66, 29.32], [2.49, 2.4, 29.16], [2.43, 14.95, 41.17], [0.76, 16.74, 41.04], [0.76, 14.95, 39.43], [2.43, 16.74, 39.41], [2.43, 14.95, 37.68], [0.76, 16.73, 37.67], [0.76, 14.95, 35.96], [2.43, 16.74, 35.96], [2.43, 14.95, 34.23], [0.76, 16.74, 34.23], [0.77, 14.94, 32.51], [2.44, 16.74, 32.52], [2.44, 14.99, 30.76], [0.77, 16.72, 30.79], [0.79, 14.98, 29.04], [2.4, 16.78, 29.12], [2.43, 11.37, 41.17], [0.76, 13.16, 41.04], [0.76, 11.37, 39.43], [2.43, 13.16, 39.41], [2.43, 11.37, 37.68], [0.76, 13.16, 37.67], [0.76, 11.37, 35.96], [2.43, 13.16, 35.96], [2.43, 11.37, 34.23], [0.76, 13.16, 34.23], [0.75, 11.37, 32.38], [2.44, 13.15, 32.46], [2.63, 11.34, 30.75], [0.72, 13.19, 30.8], [0.73, 11.41, 29.31], [2.37, 13.2, 29.23], [2.43, 7.8, 41.17], [0.76, 9.59, 41.04], [0.76, 7.8, 39.43], [2.43, 9.59, 39.41], [2.43, 7.8, 37.68], [0.76, 9.58, 37.67], [0.76, 7.8, 35.96], [2.43, 9.59, 35.96], [2.43, 7.8, 34.23], [0.76, 9.59, 34.23], [0.74, 7.78, 32.46], [2.42, 9.58, 32.49], [2.43, 7.83, 30.74], [0.77, 9.55, 30.72], [0.76, 7.73, 28.96], [2.38, 9.68, 29.0], [5.79, 4.22, 41.17], [4.11, 6.01, 41.04], [4.11, 4.22, 39.43], [5.78, 6.01, 39.41], [5.78, 4.22, 37.68], [4.11, 6.01, 37.67], [4.11, 4.22, 35.96], [5.78, 6.01, 35.96], [5.78, 4.22, 34.23], [4.11, 6.01, 34.23], [4.11, 4.23, 32.39], [5.77, 6.02, 32.49], [6.0, 4.25, 30.77], [4.12, 6.03, 30.74], [4.14, 4.18, 29.31], [5.77, 5.94, 29.05], [5.79, 0.65, 41.17], [4.11, 2.44, 41.04], [4.11, 0.65, 39.43], [5.78, 2.44, 39.41], [5.78, 0.65, 37.68], [4.11, 2.43, 37.67], [4.11, 0.65, 35.96], [5.78, 2.44, 35.96], [5.78, 0.65, 34.23], [4.11, 2.44, 34.23], [4.11, 0.65, 32.59], [5.8, 2.44, 32.48], [5.67, 0.57, 30.83], [4.09, 2.41, 30.81], [4.11, 0.63, 29.02], [5.76, 2.37, 29.29], [5.79, 14.95, 41.17], [4.11, 16.74, 41.04], [4.11, 14.95, 39.43], [5.78, 16.74, 39.41], [5.78, 14.95, 37.68], [4.11, 16.73, 37.67], [4.11, 14.95, 35.96], [5.78, 16.74, 35.96], [5.78, 14.95, 34.23], [4.11, 16.74, 34.23], [4.1, 14.94, 32.5], [5.78, 16.72, 32.53], [5.79, 14.96, 30.82], [4.09, 16.71, 30.73], [4.07, 14.98, 29.03], [5.82, 16.8, 29.14], [5.79, 11.37, 41.17], [4.11, 13.16, 41.04], [4.11, 11.37, 39.43], [5.78, 13.16, 39.41], [5.78, 11.37, 37.68], [4.11, 13.16, 37.67], [4.11, 11.37, 35.96], [5.78, 13.16, 35.96], [5.78, 11.37, 34.23], [4.11, 13.16, 34.23], [4.11, 11.36, 32.59], [5.78, 13.15, 32.51], [5.57, 11.39, 30.75], [4.13, 13.21, 30.73], [4.14, 11.52, 28.82], [5.85, 13.18, 29.12], [5.79, 7.8, 41.17], [4.11, 9.59, 41.04], [4.11, 7.8, 39.43], [5.78, 9.59, 39.41], [5.78, 7.8, 37.68], [4.11, 9.58, 37.67], [4.11, 7.8, 35.96], [5.78, 9.59, 35.96], [5.78, 7.8, 34.23], [4.11, 9.59, 34.23], [4.12, 7.82, 32.45], [5.8, 9.58, 32.45], [5.78, 7.77, 30.68], [4.09, 9.54, 30.62], [4.09, 7.77, 28.95], [5.8, 9.59, 29.11]], "largest_force_eV_per_A": 0.048}, "run_times": ["structure search with the learned potential PET-MAD and D3 (352 atoms): 1,132 s on 16 vCPUs (AMD EPYC).", "r²SCAN+rVV10 potentials and edges of a bulk crystal in our DFT code (32 atoms): 22 s on 16 vCPUs (Intel Xeon).", "HSE06 band edges of a bulk crystal in our DFT code (32 atoms): 7 s on 60 vCPUs (AMD EPYC).", "r²SCAN+rVV10 relaxation of a slab in our DFT code, 2 runs (352 atoms): 2,206 to 2,798 s each on 60 vCPUs (AMD EPYC, Intel Xeon).", "r²SCAN+rVV10 single point of a slab in our DFT code, 2 runs (352 atoms): 662 to 728 s each on 60 vCPUs (AMD EPYC).", "r²SCAN+rVV10 relaxation of a slab in our DFT code, 3 runs (160 to 192 atoms): 267 to 832 s each on 16 vCPUs (Intel Xeon).", "r²SCAN+rVV10 single point of a slab in our DFT code, 3 runs (160 to 192 atoms): 246 to 483 s each on 16 vCPUs (Intel Xeon)."]}